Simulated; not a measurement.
{"material": "F-43m ZnS(110) on P2₁2₁2₁ KAs(001)", "family": "junctions of semiconductors and insulators", "design": {"substrate": "KAs", "film": "ZnS", "fit": 1}, "method": "One abrupt interface between two stoichiometric slabs in vacuum, at 0 K, with the film strained to the substrate. Indices are on the axes of each space group's standard setting. Each crystal was relaxed beforehand in r²SCAN+rVV10 in VASP. The learned potential PET-MAD ranked its faces and endings, and with D3 chose the arrangement, and but for magnetic metals and some other magnets set the film's thinning and inner displacements and each slab's far face, which DFT holds as they are. r²SCAN+rVV10 in our DFT code (PAW, 480 eV, dipole correction) relaxed up to 6 Å on each side of the interface, and the same atoms of each slab alone, for up to three pairs of endings. The values are those of the pair with the highest work of separation less the cost of its two cuts, which is the potential's less what the bare slabs gain in DFT. Band edges are those of the unstrained bulk crystals in HSE06, plus any spin–orbit shift from r²SCAN in VASP, lined up by the atoms' potentials in each slab's middle, and followed to the interface along any field there.", "check_against_measurements": {"summary": "The valence offsets were compared with published measurements on 103 pairs, whatever face was measured, and the conduction offsets on 40, many of them derived from measured gaps. They were 0.91 and 0.93 eV off (root mean square). Half of the valence offsets were within 0.38 eV, but 19 missed by over 1 eV, and the worst by 3.9 eV. Sorted afterwards, those with a face that is said to be made neutral by a partly filled plane, or with a warning of a field, did no better than predicting no change, and those with a gap of over 6 eV were about 1.2 eV off. The work and the dipole are unchecked. About a fifth of the library was added after this comparison: most of its magnets, ordered alloys and semimetals, every crystal of over 24 atoms, and those with Pr, Nd or a noble gas.", "properties": {"valence offset": {"bar": "missed, with a mean error in a change of 0.92 eV, against a bar of 0.35 and 1.76 for predicting no change", "least_change_taken_as_resolved": "0.95 eV"}, "conduction offset": {"bar": "missed, with a mean error in a change of 0.70 eV, against a bar of 0.35 and 1.42 for predicting no change", "least_change_taken_as_resolved": "0.95 eV"}}}, "known_limit": "Our DFT code often warns that a k-mesh, which is shifted off Γ, lacks the crystal's symmetry. For 107 bulk crystals with that warning, the HSE06 gaps were within 0.1 eV of VASP's. Its effect on the slabs is untested.", "warnings": ["Nothing tests how far the two crystals would react in time, or whether this interface could be grown. Other faces, endings or oxygen contents can give very different values."], "substrate": {"formula": "KAs", "space_group": "P2_12_12_1", "lattice_lengths_A": [6.401, 6.633, 11.551], "face": "(001)", "cells_in_the_ending": 1, "outer_planes_before_relaxing": "K, As at 1.2 Å, K at 1.5 Å, As at 2.1 Å", "on_the_relaxed_bare_face": "each element's outermost atom lies at a depth of 0.0 Å for K and 1.0 Å for As", "hse06_gap_eV": 1.35, "r2scan_rvv10_gap_without_spin_orbit_coupling_eV": 1.0, "spin_orbit_coupling_included": true, "bare_ionisation_energy_eV": 2.16, "bare_electron_affinity_eV": 0.81}, "film": {"formula": "ZnS", "space_group": "F-43m", "lattice_lengths_A": [5.37, 5.37, 5.37], "face": "(110)", "cells_in_the_ending": 1, "outer_planes_before_relaxing": "ZnS, ZnS at 1.9 Å", "on_the_relaxed_bare_face": "each element's outermost atom lies at a depth of 0.0 Å for S and 0.5 Å for Zn", "note": "The lattice lengths are the unstrained crystal's, and the bare levels the strained film's.", "hse06_gap_eV": 3.4, "r2scan_rvv10_gap_without_spin_orbit_coupling_eV": 2.7, "spin_orbit_coupling_included": true, "bare_ionisation_energy_eV": 6.77, "bare_electron_affinity_eV": 3.36}, "fit": "6 cells of ZnS(110) on 3 of KAs(001), with [1-1-2] along [010], in 127.4 Å² and 216 atoms; the film is strained by +3.2% and +0.9% in the plane and −1.2% along its normal", "values": {"valence_offset_eV": -2.74, "conduction_offset_eV": -0.68, "work_of_separation_J_per_m2": 0.3, "shortest_distance_across_A": 2.58, "interface_dipole_eV": 1.87, "alignment": "staggered (type II), with the lower conduction edge in ZnS and the higher valence edge in KAs"}, "standard_errors": {}, "definitions": {"valence_offset_eV": "The film's valence edge less the substrate's.", "conduction_offset_eV": "The film's conduction edge less the substrate's.", "work_of_separation_J_per_m2": "The energy to part the interface into two relaxed slabs, with the film still strained.", "shortest_distance_across_A": "The shortest distance between an atom of the substrate and one of the film.", "interface_dipole_eV": "How far joining raises the film's levels against the substrate's, from where a common vacuum level puts them."}, "search": ["the learned potential PET-MAD, with D3's dispersion, relaxed 32 placings, and has a work of separation of 0.45 J/m² for this one", "KAs ends, before relaxing and in one cell of its face, in K, As at 1.2 Å, K at 1.5 Å, As at 2.1 Å", "ZnS ends, before relaxing and in one cell of its face, in ZnS, ZnS at 1.9 Å"], "other_endings": [], "bonding": "shortest distance across 2.58 Å (Zn–As, the film's atom first); contacts within 1.17 times their covalent radii and 0.7 Å of both atoms' shortest: Zn–As 0.8 per nm² at 2.58 Å, S–K 3.9 per nm² at 2.95–3.39 Å, Zn–K 2.4 per nm² at 3.32–3.80 Å", "structure": {"cell_A": [[0.0, 6.633, 0.0], [-19.204, 0.0, 0.0], [0.0, 0.0, 56.0]], "symbols": "K As K As As K As K K As K As As K As K K As K As As K As K K As K As As K As K K As K As As K As K K As K As As K As K K As K As As K As K K As K As As K As K K As K As As K As K K As K As As K As K K As K As As K As K K As K As As K As K Zn S Zn S Zn S Zn S Zn S Zn S Zn S Zn S Zn S Zn S Zn S Zn S Zn S Zn S Zn S Zn S Zn S Zn S Zn S Zn S Zn S Zn S Zn S Zn S Zn S Zn S Zn S Zn S Zn S Zn S Zn S Zn S Zn S Zn S Zn S Zn S Zn S Zn S Zn S Zn S Zn S Zn S Zn S Zn S Zn S Zn S Zn S Zn S Zn S Zn S Zn S Zn S Zn S Zn S Zn S Zn S Zn S Zn S Zn S Zn S", "substrate_atoms": 96, "positions_from_the_learned_potential_A": [[-8.61, 2.47, 7.27], [-11.75, 2.15, 8.35], [-6.82, 5.92, 8.75], [-10.14, 0.42, 9.2], [-6.97, 2.9, 10.07], [-10.19, 4.04, 10.58], [-8.52, 1.17, 10.95], [-11.7, 0.99, 12.11], [-7.49, 4.33, 12.95], [-10.69, 4.49, 14.12], [-8.98, 0.72, 14.47], [-12.21, 6.21, 15.05], [-9.01, 3.74, 15.81], [-12.18, 2.6, 16.39], [-7.49, 5.46, 16.74], [-10.69, 5.62, 17.91], [-8.52, 2.3, 18.73], [-11.71, 2.14, 19.89], [-7.02, 5.91, 20.24], [-10.2, 0.42, 20.83], [-7.0, 2.9, 21.58], [-10.22, 4.04, 22.17], [-8.51, 1.17, 22.52], [-11.72, 1.01, 23.68], [-7.55, 4.13, 24.59], [-10.73, 4.47, 25.7], [-9.02, 0.66, 26.04], [-12.22, 6.28, 26.6], [-9.15, 3.72, 27.45], [-12.35, 2.75, 28.33], [-7.41, 5.34, 28.16], [-10.31, 6.15, 29.46], [-2.21, 2.47, 7.27], [-5.35, 2.15, 8.35], [-0.42, 5.92, 8.75], [-3.74, 0.42, 9.2], [-0.57, 2.9, 10.07], [-3.79, 4.04, 10.58], [-2.11, 1.17, 10.95], [-5.29, 0.99, 12.11], [-1.09, 4.33, 12.95], [-4.29, 4.49, 14.12], [-2.58, 0.72, 14.47], [-5.81, 6.21, 15.05], [-2.61, 3.74, 15.81], [-5.78, 2.6, 16.39], [-1.09, 5.46, 16.74], [-4.29, 5.62, 17.91], [-2.11, 2.3, 18.73], [-5.31, 2.14, 19.89], [-0.62, 5.91, 20.24], [-3.79, 0.42, 20.83], [-0.59, 2.9, 21.58], [-3.82, 4.04, 22.17], [-2.11, 1.17, 22.52], [-5.31, 1.01, 23.68], [-1.03, 4.14, 24.57], [-4.29, 4.25, 25.6], [-2.63, 0.53, 26.01], [-5.81, 6.04, 26.43], [-2.62, 3.51, 27.29], [-6.04, 2.34, 28.08], [-1.07, 5.25, 28.17], [-4.19, 5.42, 29.2], [-15.01, 2.47, 7.27], [-18.15, 2.15, 8.35], [-13.22, 5.92, 8.75], [-16.54, 0.42, 9.2], [-13.37, 2.9, 10.07], [-16.59, 4.04, 10.58], [-14.92, 1.17, 10.95], [-18.1, 0.99, 12.11], [-13.89, 4.33, 12.95], [-17.09, 4.49, 14.12], [-15.38, 0.72, 14.47], [-18.61, 6.21, 15.05], [-15.41, 3.74, 15.81], [-18.58, 2.6, 16.39], [-13.89, 5.46, 16.74], [-17.09, 5.62, 17.91], [-14.92, 2.3, 18.73], [-18.11, 2.14, 19.89], [-13.42, 5.91, 20.24], [-16.6, 0.42, 20.83], [-13.4, 2.9, 21.58], [-16.62, 4.04, 22.17], [-14.91, 1.17, 22.52], [-18.12, 1.01, 23.68], [-13.86, 4.27, 24.64], [-17.06, 4.41, 25.69], [-15.49, 0.79, 26.14], [-18.66, 6.12, 26.53], [-15.44, 3.83, 27.49], [-18.72, 2.41, 28.18], [-13.87, 5.59, 28.25], [-17.19, 5.65, 29.54], [-6.58, 5.06, 48.19], [-5.56, 3.11, 48.73], [-6.34, 2.05, 46.83], [-5.51, 6.48, 46.75], [-6.35, 5.36, 44.86], [-8.72, 5.37, 44.9], [-6.34, 2.05, 43.01], [-5.51, 6.49, 43.01], [-6.34, 5.37, 41.14], [-5.51, 3.17, 41.14], [-6.34, 2.05, 39.26], [-5.51, 6.49, 39.26], [-6.34, 5.37, 37.38], [-8.71, 5.38, 37.38], [-6.36, 2.04, 35.57], [-5.51, 6.48, 35.49], [-6.36, 5.36, 33.63], [-8.72, 5.34, 33.62], [-6.61, 1.74, 32.27], [-5.53, 6.46, 31.74], [-3.37, 2.85, 48.19], [-2.36, 0.9, 48.73], [-3.14, 6.47, 46.83], [-2.31, 4.27, 46.75], [-3.15, 3.15, 44.86], [-5.52, 3.16, 44.9], [-3.14, 6.48, 43.01], [-2.31, 4.28, 43.01], [-3.14, 3.16, 41.14], [-2.31, 0.96, 41.14], [-3.14, 6.48, 39.26], [-2.31, 4.28, 39.26], [-3.14, 3.16, 37.38], [-5.51, 3.17, 37.38], [-3.14, 6.47, 35.57], [-2.32, 4.28, 35.49], [-3.18, 3.17, 33.63], [-5.54, 3.17, 33.65], [-3.35, 6.2, 32.38], [-2.45, 4.23, 31.69], [-16.18, 5.06, 48.19], [-15.16, 3.11, 48.73], [-15.94, 2.05, 46.83], [-15.11, 6.48, 46.75], [-15.95, 5.36, 44.86], [-18.32, 5.37, 44.9], [-15.94, 2.05, 43.01], [-15.11, 6.49, 43.01], [-15.94, 5.37, 41.14], [-15.11, 3.17, 41.14], [-15.94, 2.05, 39.26], [-15.11, 6.49, 39.26], [-15.94, 5.37, 37.38], [-18.31, 5.38, 37.38], [-15.94, 2.06, 35.56], [-15.12, 6.49, 35.49], [-15.96, 5.38, 33.63], [-18.34, 5.37, 33.57], [-16.15, 1.81, 32.22], [-15.18, 6.46, 31.71], [-0.17, 0.64, 48.19], [-18.36, 5.32, 48.73], [-19.14, 4.26, 46.83], [-18.31, 2.06, 46.75], [-19.15, 0.94, 44.86], [-2.32, 0.95, 44.9], [-19.15, 4.26, 43.01], [-18.31, 2.07, 43.01], [-19.15, 0.95, 41.14], [-18.31, 5.38, 41.14], [-19.15, 4.26, 39.26], [-18.31, 2.07, 39.26], [-19.15, 0.95, 37.38], [-2.31, 0.96, 37.38], [-19.15, 4.27, 35.54], [-18.31, 2.07, 35.45], [-19.11, 0.96, 33.56], [-2.26, 1.01, 33.69], [-0.25, 3.96, 32.15], [-18.33, 2.03, 31.56], [-12.98, 2.85, 48.19], [-11.96, 0.9, 48.73], [-12.74, 6.47, 46.83], [-11.91, 4.27, 46.75], [-12.75, 3.15, 44.86], [-15.12, 3.16, 44.9], [-12.74, 6.48, 43.01], [-11.91, 4.28, 43.01], [-12.74, 3.16, 41.14], [-11.91, 0.96, 41.14], [-12.74, 6.48, 39.26], [-11.91, 4.28, 39.26], [-12.74, 3.16, 37.38], [-15.11, 3.17, 37.38], [-12.75, 6.46, 35.55], [-11.92, 4.26, 35.46], [-12.73, 3.13, 33.58], [-15.09, 3.2, 33.64], [-12.99, 6.1, 32.19], [-11.92, 4.16, 31.6], [-9.78, 0.64, 48.19], [-8.76, 5.32, 48.73], [-9.54, 4.26, 46.83], [-8.71, 2.06, 46.75], [-9.55, 0.94, 44.86], [-11.92, 0.95, 44.9], [-9.54, 4.26, 43.01], [-8.71, 2.07, 43.01], [-9.54, 0.95, 41.14], [-8.71, 5.38, 41.14], [-9.54, 4.26, 39.26], [-8.71, 2.07, 39.26], [-9.54, 0.95, 37.38], [-11.91, 0.96, 37.38], [-9.55, 4.24, 35.57], [-8.73, 2.04, 35.46], [-9.56, 0.9, 33.59], [-11.92, 0.92, 33.59], [-9.74, 3.86, 32.24], [-8.78, 1.91, 31.61]], "relaxed_positions_A": [[-8.61, 2.47, 7.27], [-11.75, 2.15, 8.35], [-6.82, 5.92, 8.75], [-10.14, 0.42, 9.2], [-6.97, 2.9, 10.07], [-10.19, 4.04, 10.58], [-8.52, 1.17, 10.95], [-11.7, 0.99, 12.11], [-7.49, 4.33, 12.95], [-10.69, 4.49, 14.12], [-8.98, 0.72, 14.47], [-12.21, 6.21, 15.05], [-9.01, 3.74, 15.81], [-12.18, 2.6, 16.39], [-7.49, 5.46, 16.74], [-10.69, 5.62, 17.91], [-8.52, 2.3, 18.73], [-11.71, 2.14, 19.89], [-7.02, 5.91, 20.24], [-10.2, 0.42, 20.83], [-7.0, 2.9, 21.58], [-10.22, 4.04, 22.17], [-8.51, 1.17, 22.52], [-11.72, 1.01, 23.68], [-7.58, 4.16, 24.56], [-10.72, 4.44, 25.72], [-8.99, 0.65, 25.97], [-12.17, 6.3, 26.58], [-9.11, 3.66, 27.45], [-12.3, 2.74, 28.25], [-7.4, 5.32, 28.16], [-10.31, 6.14, 29.33], [-2.21, 2.47, 7.27], [-5.35, 2.15, 8.35], [-0.42, 5.92, 8.75], [-3.74, 0.42, 9.2], [-0.57, 2.9, 10.07], [-3.79, 4.04, 10.58], [-2.11, 1.17, 10.95], [-5.29, 0.99, 12.11], [-1.09, 4.33, 12.95], [-4.29, 4.49, 14.12], [-2.58, 0.72, 14.47], [-5.81, 6.21, 15.05], [-2.61, 3.74, 15.81], [-5.78, 2.6, 16.39], [-1.09, 5.46, 16.74], [-4.29, 5.62, 17.91], [-2.11, 2.3, 18.73], [-5.31, 2.14, 19.89], [-0.62, 5.91, 20.24], [-3.79, 0.42, 20.83], [-0.59, 2.9, 21.58], [-3.82, 4.04, 22.17], [-2.11, 1.17, 22.52], [-5.31, 1.01, 23.68], [-1.01, 4.07, 24.64], [-4.08, 4.14, 25.81], [-2.56, 0.49, 26.07], [-5.71, 5.92, 26.45], [-2.53, 3.32, 27.6], [-6.05, 2.26, 28.04], [-1.04, 5.17, 28.52], [-4.31, 5.36, 29.21], [-15.01, 2.47, 7.27], [-18.15, 2.15, 8.35], [-13.22, 5.92, 8.75], [-16.54, 0.42, 9.2], [-13.37, 2.9, 10.07], [-16.59, 4.04, 10.58], [-14.92, 1.17, 10.95], [-18.1, 0.99, 12.11], [-13.89, 4.33, 12.95], [-17.09, 4.49, 14.12], [-15.38, 0.72, 14.47], [-18.61, 6.21, 15.05], [-15.41, 3.74, 15.81], [-18.58, 2.6, 16.39], [-13.89, 5.46, 16.74], [-17.09, 5.62, 17.91], [-14.92, 2.3, 18.73], [-18.11, 2.14, 19.89], [-13.42, 5.91, 20.24], [-16.6, 0.42, 20.83], [-13.4, 2.9, 21.58], [-16.62, 4.04, 22.17], [-14.91, 1.17, 22.52], [-18.12, 1.01, 23.68], [-13.85, 4.29, 24.6], [-17.02, 4.39, 25.82], [-15.38, 0.78, 26.1], [-18.62, 5.99, 26.78], [-15.31, 3.82, 27.55], [-18.49, 2.38, 28.1], [-13.79, 5.66, 28.31], [-16.98, 5.71, 29.56], [-6.63, 5.09, 48.09], [-5.61, 3.14, 48.63], [-6.39, 2.08, 46.73], [-5.56, 6.51, 46.65], [-6.4, 5.39, 44.76], [-8.77, 5.4, 44.8], [-6.39, 2.08, 42.91], [-5.56, 6.52, 42.91], [-6.39, 5.4, 41.04], [-5.56, 3.2, 41.04], [-6.39, 2.08, 39.16], [-5.56, 6.52, 39.16], [-6.39, 5.4, 37.28], [-8.76, 5.41, 37.28], [-6.42, 2.06, 35.47], [-5.56, 6.51, 35.42], [-6.41, 5.39, 33.53], [-8.77, 5.37, 33.55], [-6.67, 1.83, 32.19], [-5.6, 6.55, 31.69], [-3.43, 2.88, 48.09], [-2.41, 0.93, 48.63], [-3.19, 6.5, 46.73], [-2.36, 4.3, 46.65], [-3.2, 3.18, 44.76], [-5.57, 3.19, 44.8], [-3.19, 6.51, 42.91], [-2.36, 4.31, 42.91], [-3.19, 3.19, 41.04], [-2.36, 0.99, 41.04], [-3.19, 6.51, 39.16], [-2.36, 4.31, 39.16], [-3.19, 3.19, 37.28], [-5.56, 3.2, 37.28], [-3.17, 6.49, 35.45], [-2.34, 4.31, 35.43], [-3.18, 3.18, 33.57], [-5.59, 3.22, 33.61], [-3.4, 6.26, 32.27], [-2.68, 4.24, 31.62], [-16.23, 5.09, 48.09], [-15.21, 3.14, 48.63], [-15.99, 2.08, 46.73], [-15.16, 6.51, 46.65], [-16.0, 5.39, 44.76], [-18.37, 5.4, 44.8], [-16.0, 2.08, 42.91], [-15.16, 6.52, 42.91], [-16.0, 5.4, 41.04], [-15.16, 3.2, 41.04], [-16.0, 2.08, 39.16], [-15.16, 6.52, 39.16], [-16.0, 5.4, 37.28], [-18.37, 5.41, 37.28], [-16.02, 2.09, 35.43], [-15.18, 6.53, 35.43], [-16.14, 5.47, 33.55], [-18.44, 5.4, 33.34], [-16.26, 1.98, 32.05], [-15.21, 6.61, 31.74], [-0.23, 0.67, 48.09], [-18.41, 5.35, 48.63], [-19.2, 4.29, 46.73], [-18.36, 2.09, 46.65], [-19.2, 0.97, 44.76], [-2.37, 0.98, 44.8], [-19.2, 4.29, 42.91], [-18.37, 2.1, 42.91], [-19.2, 0.98, 41.04], [-18.37, 5.41, 41.04], [-19.2, 4.29, 39.16], [-18.37, 2.1, 39.16], [-19.2, 0.98, 37.28], [-2.36, 0.99, 37.28], [-19.14, 4.35, 35.29], [-18.37, 2.11, 35.36], [-19.1, 0.98, 33.38], [-2.3, 1.04, 33.61], [-0.52, 4.07, 30.8], [-18.43, 2.1, 31.4], [-13.03, 2.88, 48.09], [-12.01, 0.93, 48.63], [-12.79, 6.5, 46.73], [-11.96, 4.3, 46.65], [-12.8, 3.18, 44.76], [-15.17, 3.19, 44.8], [-12.8, 6.51, 42.91], [-11.96, 4.31, 42.91], [-12.8, 3.19, 41.04], [-11.96, 0.99, 41.04], [-12.8, 6.51, 39.16], [-11.96, 4.31, 39.16], [-12.8, 3.19, 37.28], [-15.16, 3.2, 37.28], [-12.82, 6.49, 35.43], [-11.98, 4.28, 35.38], [-12.82, 3.14, 33.48], [-15.18, 3.29, 33.56], [-13.03, 6.14, 31.99], [-11.97, 4.18, 31.54], [-9.83, 0.67, 48.09], [-8.81, 5.35, 48.63], [-9.59, 4.29, 46.73], [-8.76, 2.09, 46.65], [-9.6, 0.97, 44.76], [-11.97, 0.98, 44.8], [-9.59, 4.29, 42.91], [-8.76, 2.1, 42.91], [-9.59, 0.98, 41.04], [-8.76, 5.41, 41.04], [-9.59, 4.29, 39.16], [-8.76, 2.1, 39.16], [-9.59, 0.98, 37.28], [-11.96, 0.99, 37.28], [-9.62, 4.26, 35.46], [-8.79, 2.06, 35.39], [-9.63, 0.92, 33.5], [-11.98, 0.94, 33.5], [-9.8, 3.9, 32.14], [-8.83, 1.94, 31.56]], "largest_force_eV_per_A": 0.054}, "run_times": ["structure search with the learned potential PET-MAD and D3 (216 atoms): 346 s on 16 vCPUs (AMD EPYC).", "r²SCAN+rVV10 potentials and edges of a bulk crystal in our DFT code, 2 runs (2 to 16 atoms): 4 to 16 s each on 16 vCPUs (AMD EPYC, Intel Xeon).", "HSE06 band edges of a bulk crystal in our DFT code, 2 runs (2 to 16 atoms): 9 to 13 s each on 16 vCPUs (AMD EPYC, Intel Xeon).", "r²SCAN+rVV10 relaxation of a slab in our DFT code (216 atoms): 2,259 s on 60 vCPUs (Intel Xeon).", "r²SCAN+rVV10 single point of a slab in our DFT code (216 atoms): 310 s on 60 vCPUs (Intel Xeon).", "r²SCAN+rVV10 relaxation of a slab in our DFT code, 2 runs (96 to 120 atoms): 74 to 523 s each on 16 vCPUs (AMD EPYC).", "r²SCAN+rVV10 single point of a slab in our DFT code, 2 runs (96 to 120 atoms): 89 to 99 s each on 16 vCPUs (AMD EPYC)."]}